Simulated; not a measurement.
{"formula": "Ca3Rh2Cu", "space_group": "P4/mmm", "property": "plasma frequency and Fermi velocity", "method": {"name": "r²SCAN", "program": "The DFT code and BoltzTraP2 26.3.1", "known_error": "In our tests on 28 metals, its plasma frequencies missed the measured ones by 13% in the median and were mostly too high, most of all in the magnets Fe and FeSn, at 1.7 and 2.6 times the measured."}, "notes": ["BoltzTraP2 interpolated the bands from 385 irreducible k-points. The sums over the Fermi surface are at 300 K, without spin–orbit coupling. The plasma frequency is Drude's, unscreened. All electrons are taken to have one mean free path λ, which isn't calculated. Correlations that make electrons heavier are left out."], "structure": {"cell": {"a": 3.371, "c": 10.759}, "sites": [["Rh", "2g", 0, 0, 0.3332], ["Cu", "1a", 0, 0, 0], ["Ca", "1d", 0.5, 0.5, 0.5], ["Ca", "2h", 0.5, 0.5, 0.1785]], "relaxed_in": "r²SCAN", "starting_structure": "a guess, made by putting other elements into a known structure and scaling its cell"}, "values": {"plasma_frequency_eV": 4.62, "rms_fermi_velocity_1e5_m_per_s": 6.53, "resistivity_times_mean_free_path_1e-16_ohm_m2": 16.0, "lowest_plasma_frequency_eV": 3.98, "highest_plasma_frequency_eV": 4.91, "resistivity_times_mean_free_path_along_best_axis_1e-16_ohm_m2": 14.0, "resistivity_times_mean_free_path_along_worst_axis_1e-16_ohm_m2": 22.2}, "ground_state": {"method": "r²SCAN", "program": "dft", "energy_above_hull_meV_per_atom": 143, "magnetic_order": "none"}, "notes_on_the_results": {"notes": ["The plasma frequency is 4.91 eV in the ab plane and 3.98 along c, with a root mean square of 4.62. On their own k-mesh, these sums have 0.39 states per eV and atom at the Fermi level.", "The resistivity times λ is 14.0 × 10⁻¹⁶ Ω m² in the ab plane and 22.2 along c, with a harmonic mean of 16.0."]}, "run_times": {"this_property": ["r²SCAN single point with band energies, 2 runs (6 atoms, 384 k-points): 13 s (bands at 72 k-points) and 16 s (bands at 168 k-points) on 4 vCPUs (AMD EPYC).", "r²SCAN single point with band energies, 3 runs (6 atoms, 384 k-points): from 6 s (bands at 385 k-points) to 17 s (bands at 320 k-points) on 16 vCPUs, summing to 32 s.", "BoltzTraP2, band interpolation and Boltzmann transport, 3 runs (6 atoms, 6 bands): from 11 s (72 irreducible k-points) to 16 s (385 irreducible k-points) on 4 vCPUs (AMD EPYC), summing to 38 s.", "Together these used 13 vCPU-minutes."]}}